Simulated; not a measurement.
{"subject": "A substitution in water: the Ge–O bond of Ge(GeH₃)₃–OH, attacked in water by H₃O⁺ (hydrolysis), with 3 further water molecules", "context": "The cluster is a free molecule that stands for one site of germanium, with no lattice to hold it. The etchant is met in acid baths. Clusters and etchants are crossed systematically, so this needn't be a workable etch, and one step's rate isn't a film's etch rate.", "cluster_smiles": "[GeH3][Ge:1]([GeH3])([GeH3])[OH:2]", "etchant_smiles": "[OH3+:3]", "numbered_atoms": "1 is the centre, 2 leaves it, and 3 or an atom like it attacks. Protons on N, O, S and halogens are free to move, so the names are of the starting forms.", "total_charge": 1, "method": {"search": "A learned potential (OrbMol-v2), with a correction for the solvent that we fitted to DFT, searched at random for the complexes, intermediates and saddles, with protons passing directly or by way of the other molecules. It kept only paths on which the named etchant breaks the named bond, though a water may bind the centre too, and which leave the cluster's other bonds whole. So an attack by another of the molecules, on another bond or on a capping group may be faster. Most of that search ran on a quicker network that we taught to copy the potential, which then refined the lowest. All structures are closed shells, so no path by way of radicals, or of the solid's own electrons and holes, was searched.", "structures_and_vibrations": "B3LYP-D4 in PySCF, in a C-PCM continuum of water with SMD's radii (but at least 2 Å for metals), then converged the lowest candidates, followed each saddle downhill to both its ends by relaxations in short steps, and gave the vibrations, by differences of its forces. Its basis is def2-SVP on H to F, and def2-TZVP on heavier atoms without the main groups' f functions, with diffuse functions on N, chalcogens and halogens. Every structure, vibration and energy here is from DFT or beyond. ", "energies": "Final energies are single points by PySCF, in the def2-TZVPD basis with density fitting, in SMD's continuum of water at 25 °C, with SMD18's radii for Br and I and at least 2 Å for each metal. Elements past Kr have def2's scalar-relativistic core potentials, and there is no other relativity, no spin–orbit coupling and no counterpoise correction. The second continuum is C-PCM, with 1.2 times the van der Waals radii (1.32 Å for H, and at least 2.4 Å for metals) and no surface tensions. The values in a vacuum are on the same structures. There most ions with two or more negative charges don't bind their last electrons, which only the basis holds in.", "charges_and_bond_orders": "Charges, Wiberg's bond orders (both in intrinsic atomic orbitals) and frontier levels are ωB97M-V's in SMD. Atoms are numbered by their lines in that point's own structure, and angles are in degrees.", "free_energies": "A free energy adds to each method's energy the zero-point and thermal terms of a rigid rotor and harmonic oscillator, with Grimme's free-rotor entropy for soft modes, at 1 mol/L. Each state is the lowest arrangement that was found for it, with no symmetry number or entropy of conformers, so values are for one bond. Changes of conformer and of hydrogen bonds, the moves of protons away from an intermediate's centre or within the reactants' and products' complexes, and a metal's uptake of water are all taken to be fast.", "barriers_and_rates": "The barrier is the largest rise in free energy along the path, from the separate reactants, their complex, or any intermediate that is reached before that rise's top. B3LYP-D4, with estimated thermal terms, judges which minima off the path are so reached. But where such a minimum seemed deep enough to raise the barrier, and its way in lay within about 30 kJ/mol of that top, ωB97M-V at 25 °C settles it for all methods. Every method's barrier is along the path that is lowest by ωB97M-V, which needn't be its own lowest. Rates are Eyring's, with no tunnelling or recrossing. The continuum is that of pure water at 25 °C at every temperature, which is a rough stand-in for a hot or concentrated bath, and its own entropy is counted in the energy. Bringing molecules together costs a gas's entropy here, so a barrier from the separate reactants probably grows too fast with temperature, by roughly 15 kJ/mol in 100 K, and these rates give no reliable activation energy."}, "known_errors": "These calculations missed their check against measurements, in every method. On 31 measured rates of molecules in water, ωB97M-V's barriers are 13 kJ/mol (17%) off on average, which is over a hundredfold in rate. It orders 49 of 53 clearly different pairs of molecules' rates rightly, but its differences are about as far off as the measured ones are large. Against 19 etch rates of Si, Ge and their compounds, each taken as one site's barrier, it's 27 kJ/mol (30%) off, and orders only 16 of 21 clear pairs rightly, so it doesn't predict selectivities. Its 22 activation energies are 30 kJ/mol (51%) too low on average. No molecule tested an oxidation, fluoride's attack on Si, or any bond of Si or Ge but Si–O, and nothing tested HfO₂, ZrO₂, a low-k film or any III–V compound but AlN. Water's own path also runs in such a bath, so a barrier above water's doesn't mean that this etchant slows the step. In our own tests, three new searches in place of the one, with an earlier and less thorough way of following them up, moved 102 barriers by 4 kJ/mol (6%) on average, 13 of them by over 10, and by at most 26. Converging and vibrating the structures again in a triple-zeta basis on every atom moved 21 smaller cases' barriers by 1.2 kJ/mol (1.4%) on average, and by at most 4. The forces leave out the grid's response. Adding it, on a finer grid, moved 34 structures' free energies by 0.3 kJ/mol on average (0.4% of a typical barrier), and by at most 3.", "separate_reactants": {"about": "The zero of every level is the cluster alone at 1 mol/L, and the etchant together with its waters at 1 mol/L, each in the continuum.", "cluster": {"centre": "Ge2", "centre's_charge": 0.46, "centre's_neighbours": [{"atoms": "Ge2–O1", "group": "OH, which leaves", "length_ang": 1.853, "bond_order": 0.73, "charge": -0.89, "hydrogen_bonds_accepted": 0}, {"atoms": "Ge2–Ge3", "group": "GeH₃", "length_ang": 2.44, "bond_order": 0.97, "charge": 0.28, "angle_from_the_leaving_atom": 103}, {"atoms": "Ge2–Ge4", "group": "GeH₃", "length_ang": 2.448, "bond_order": 0.95, "charge": 0.26, "angle_from_the_leaving_atom": 108}, {"atoms": "Ge2–Ge5", "group": "GeH₃", "length_ang": 2.448, "bond_order": 0.95, "charge": 0.26, "angle_from_the_leaving_atom": 108}], "highest_filled_eV": -8.948, "lowest_empty_eV": 0.971}, "etchant_with_its_waters": {"molecules": "H₃O⁺ + 3 H₂O", "highest_filled_eV": -12.24, "imaginary_modes_counted_as_real_per_cm": ["30i"]}}, "mechanism": "associative: the centre takes a new group, and the bond breaks afterwards", "lowest_path_found": [{"point": "the reactants' complex", "molecules": "Ge₄H₁₁O⁺ + 4 H₂O", "free_energy_at_25_C_kJ_per_mol": {"ωB97M-V": 15.2, "PBE0-D3(BJ)": 11.2, "r²SCAN-D4": 16.3, "LC-ωPBE-D3(BJ)": 15.7, "ωB97M-V in C-PCM": 26.9}, "energy_without_thermal_terms_by_ωB97M-V_kJ_per_mol": -55.0, "centre": "Ge2", "centre's_charge": 0.4, "centre's_neighbours": [{"atoms": "Ge2–O5", "group": "OH₂, which leaves", "length_ang": 1.94, "bond_order": 0.58, "charge": -0.69, "hydrogen_bonds_accepted": 0}, {"atoms": "Ge2–Ge1", "group": "GeH₃", "length_ang": 2.442, "bond_order": 0.97, "charge": 0.31, "angle_from_the_leaving_atom": 100}, {"atoms": "Ge2–Ge3", "group": "GeH₃", "length_ang": 2.442, "bond_order": 0.97, "charge": 0.31, "angle_from_the_leaving_atom": 100}, {"atoms": "Ge2–Ge4", "group": "GeH₃", "length_ang": 2.447, "bond_order": 0.96, "charge": 0.29, "angle_from_the_leaving_atom": 104}]}, {"point": "saddle 1", "what": "Between the two ends of its descents, Ge2–O9 forms and H25 moves from O8 to O5.", "unstable_mode_per_cm": "310i", "that_mode_mostly_changes": ["O5–H25", "O8–H25"], "free_energy_at_25_C_kJ_per_mol": {"ωB97M-V": 29.3, "PBE0-D3(BJ)": 28.9, "r²SCAN-D4": 28.7, "LC-ωPBE-D3(BJ)": 28.9, "ωB97M-V in C-PCM": 40.0}, "energy_without_thermal_terms_by_ωB97M-V_kJ_per_mol": -30.0, "centre": "Ge2", "centre's_charge": 0.39, "centre's_neighbours": [{"atoms": "Ge2–O5", "group": "OH, which leaves", "length_ang": 1.952, "bond_order": 0.56, "charge": -0.73, "hydrogen_bonds_accepted": 2}, {"atoms": "Ge2–Ge1", "group": "GeH₃", "length_ang": 2.442, "bond_order": 0.96, "charge": 0.3, "angle_from_the_leaving_atom": 102}, {"atoms": "Ge2–Ge3", "group": "GeH₃", "length_ang": 2.442, "bond_order": 0.97, "charge": 0.29, "angle_from_the_leaving_atom": 101}, {"atoms": "Ge2–Ge4", "group": "GeH₃", "length_ang": 2.445, "bond_order": 0.97, "charge": 0.3, "angle_from_the_leaving_atom": 97}, {"atoms": "Ge2–O9", "group": "OH₂", "length_ang": 2.796, "bond_order": 0.09, "charge": -0.76, "hydrogen_bonds_accepted": 0, "angle_from_the_leaving_atom": 179}], "other_changing_bonds": [{"atoms": "O5–H25", "length_ang": 1.281, "bond_order": 0.36}, {"atoms": "O8–H25", "length_ang": 1.145, "bond_order": 0.48}]}, {"point": "intermediate 1", "what": "an adduct", "molecules": "Ge₄H₁₃O₂⁺ + 3 H₂O", "free_energy_at_25_C_kJ_per_mol": {"ωB97M-V": 12.1, "PBE0-D3(BJ)": 19.1, "r²SCAN-D4": 22.0, "LC-ωPBE-D3(BJ)": 15.4, "ωB97M-V in C-PCM": 24.0}, "energy_without_thermal_terms_by_ωB97M-V_kJ_per_mol": -48.0, "centre": "Ge2", "centre's_charge": 0.37, "centre's_neighbours": [{"atoms": "Ge2–O5", "group": "OH₂, which leaves", "length_ang": 2.461, "bond_order": 0.19, "charge": -0.75, "hydrogen_bonds_accepted": 0}, {"atoms": "Ge2–Ge1", "group": "GeH₃", "length_ang": 2.441, "bond_order": 0.97, "charge": 0.31, "angle_from_the_leaving_atom": 86}, {"atoms": "Ge2–Ge3", "group": "GeH₃", "length_ang": 2.44, "bond_order": 0.97, "charge": 0.31, "angle_from_the_leaving_atom": 84}, {"atoms": "Ge2–Ge4", "group": "GeH₃", "length_ang": 2.445, "bond_order": 0.97, "charge": 0.29, "angle_from_the_leaving_atom": 85}, {"atoms": "Ge2–O7", "group": "OH₂", "length_ang": 2.072, "bond_order": 0.43, "charge": -0.7, "hydrogen_bonds_accepted": 0, "angle_from_the_leaving_atom": 179}], "imaginary_modes_counted_as_real_per_cm": ["21i"]}, {"point": "saddle 2", "what": "Between the two ends of its descents, Ge2–O5 breaks and H28 moves from O9 to O6.", "unstable_mode_per_cm": "30i", "that_mode_mostly_changes": ["O9–H28", "O6–H28", "Ge2–O5"], "free_energy_at_25_C_kJ_per_mol": {"ωB97M-V": 32.0, "PBE0-D3(BJ)": 31.9, "r²SCAN-D4": 30.9, "LC-ωPBE-D3(BJ)": 31.5, "ωB97M-V in C-PCM": 36.5}, "energy_without_thermal_terms_by_ωB97M-V_kJ_per_mol": -28.5, "centre": "Ge2", "centre's_charge": 0.4, "centre's_neighbours": [{"atoms": "Ge2–O5", "group": "OH₂, which leaves", "length_ang": 2.809, "bond_order": 0.08, "charge": -0.76, "hydrogen_bonds_accepted": 0}, {"atoms": "Ge2–Ge1", "group": "GeH₃", "length_ang": 2.443, "bond_order": 0.97, "charge": 0.3, "angle_from_the_leaving_atom": 79}, {"atoms": "Ge2–Ge3", "group": "GeH₃", "length_ang": 2.444, "bond_order": 0.96, "charge": 0.29, "angle_from_the_leaving_atom": 80}, {"atoms": "Ge2–Ge4", "group": "GeH₃", "length_ang": 2.441, "bond_order": 0.97, "charge": 0.3, "angle_from_the_leaving_atom": 78}, {"atoms": "Ge2–O9", "group": "OH", "length_ang": 1.938, "bond_order": 0.58, "charge": -0.74, "hydrogen_bonds_accepted": 2, "angle_from_the_leaving_atom": 177}], "other_changing_bonds": [{"atoms": "O6–H28", "length_ang": 1.109, "bond_order": 0.52}, {"atoms": "O9–H28", "length_ang": 1.335, "bond_order": 0.31}]}, {"point": "the products' complex", "molecules": "Ge₄H₁₁O⁺ + 4 H₂O", "free_energy_at_25_C_kJ_per_mol": {"ωB97M-V": 12.9, "PBE0-D3(BJ)": 9.1, "r²SCAN-D4": 14.3, "LC-ωPBE-D3(BJ)": 13.6, "ωB97M-V in C-PCM": 24.0}, "energy_without_thermal_terms_by_ωB97M-V_kJ_per_mol": -54.5, "centre": "Ge2", "centre's_charge": 0.4, "centre's_neighbours": [{"atoms": "Ge2–O5", "group": "OH₂, which leaves", "length_ang": 3.715, "bond_order": 0, "charge": -0.74, "hydrogen_bonds_accepted": 1}, {"atoms": "Ge2–Ge1", "group": "GeH₃", "length_ang": 2.447, "bond_order": 0.96, "charge": 0.29}, {"atoms": "Ge2–Ge3", "group": "GeH₃", "length_ang": 2.442, "bond_order": 0.97, "charge": 0.31}, {"atoms": "Ge2–Ge4", "group": "GeH₃", "length_ang": 2.442, "bond_order": 0.97, "charge": 0.31}, {"atoms": "Ge2–O8", "group": "OH₂", "length_ang": 1.939, "bond_order": 0.58, "charge": -0.69, "hydrogen_bonds_accepted": 0}], "imaginary_modes_counted_as_real_per_cm": ["10i"]}], "barrier": {"at_25_C_kJ_per_mol": {"ωB97M-V": 32.0, "PBE0-D3(BJ)": 31.9, "r²SCAN-D4": 30.9, "LC-ωPBE-D3(BJ)": 31.5, "ωB97M-V in C-PCM": 40.0}, "range_over_the_methods_kJ_per_mol": 9.1, "that_range_as_percent_of_ωB97M-V's_barrier": 28, "by_ωB97M-V_it_runs": "from the separate reactants to saddle 2", "its_parts_by_ωB97M-V_kJ_per_mol": {"energy_in_a_vacuum": -55.7, "the_continuum": 27.2, "zero_point_energy": 4.2, "thermal_enthalpy": -1.8, "minus_T_times_entropy": 58.1}, "the_same_rise_by_the_structures'_B3LYP-D4_kJ_per_mol": 30.2}, "rates": [{"celsius": 25, "barrier_by_ωB97M-V_kJ_per_mol": 32.0, "log10_of_the_rate_per_second_with_1_mol_per_L_of_etchant": {"ωB97M-V": 7.2, "PBE0-D3(BJ)": 7.2, "r²SCAN-D4": 7.4, "LC-ωPBE-D3(BJ)": 7.3, "ωB97M-V in C-PCM": 5.8}, "log10_of_the_dilute_rate_constant_from_the_separate_reactants_by_ωB97M-V_L_per_mol_s": 7.2}, {"celsius": 80, "barrier_by_ωB97M-V_kJ_per_mol": 42.8, "log10_of_the_rate_per_second_with_1_mol_per_L_of_etchant": {"ωB97M-V": 6.5, "PBE0-D3(BJ)": 6.5, "r²SCAN-D4": 6.7, "LC-ωPBE-D3(BJ)": 6.6, "ωB97M-V in C-PCM": 5.4}}, {"celsius": 160, "barrier_by_ωB97M-V_kJ_per_mol": 58.4, "log10_of_the_rate_per_second_with_1_mol_per_L_of_etchant": {"ωB97M-V": 5.9, "PBE0-D3(BJ)": 5.9, "r²SCAN-D4": 6.0, "LC-ωPBE-D3(BJ)": 6.0, "ωB97M-V in C-PCM": 5.0}}], "starts_in_the_search": 11127, "doubts": ["Some of these results are doubtful; see the notes after them."], "series": ["Ge–OH, with H or GeH₃ on the centre, in which what changes is the number of GeH₃ groups on the centre", "Ge(GeH₃)₃–OH with each etchant"], "structures_ang": {"the separate cluster": ["O 1.808 0.984 -0.810", "Ge 0.306 0.133 -0.140", "Ge 0.783 -2.222 -0.567", "Ge 0.159 0.662 2.246", "Ge -1.631 0.958 -1.389", "H 1.740 1.945 -0.694", "H 2.061 -2.662 0.175", "H -0.398 -3.080 -0.070", "H 0.976 -2.472 -2.077", "H 1.419 0.174 2.992", "H 0.029 2.186 2.452", "H -1.077 -0.023 2.864", "H -1.779 2.484 -1.209", "H -2.918 0.277 -0.878", "H -1.479 0.656 -2.895"], "the reactants' complex": ["Ge 2.177 0.064 2.805", "Ge 0.834 -0.970 1.048", "Ge -0.025 -3.224 1.426", "Ge 1.611 -0.532 -1.231", "O -0.801 0.061 1.209", "O -2.588 -0.829 -0.383", "O -0.364 2.548 0.759", "O -0.394 2.591 -1.983", "O -2.243 0.610 -2.639", "H 2.267 1.578 2.531", "H 1.528 -0.176 4.180", "H 3.587 -0.551 2.779", "H -1.094 -3.536 0.360", "H -0.649 -3.321 2.830", "H 1.139 -4.223 1.300", "H 2.050 0.938 -1.372", "H 0.487 -0.832 -2.239", "H 2.817 -1.448 -1.518", "H -0.653 1.063 1.038", "H -2.462 -0.352 -1.248", "H -1.542 -0.272 0.573", "H -2.349 -1.754 -0.555", "H 0.537 2.740 1.065", "H -0.333 2.635 -0.226", "H -0.595 3.446 -2.396", "H 0.490 2.354 -2.309", "H -1.573 1.306 -2.446", "H -1.859 0.085 -3.358"], "saddle 1": ["Ge -0.958 -0.530 -3.010", "Ge -0.666 -0.490 -0.586", "Ge -1.204 -2.523 0.656", "Ge -1.109 1.622 0.563", "O 1.279 -0.462 -0.417", "O 2.865 2.003 1.910", "O 1.944 -0.527 2.309", "O 2.382 1.689 -0.591", "O -3.447 -0.529 -0.868", "H 0.420 -0.687 -3.685", "H -1.858 -1.712 -3.417", "H -1.606 0.783 -3.490", "H -2.050 -2.171 1.895", "H -2.006 -3.492 -0.234", "H 0.097 -3.213 1.113", "H -2.624 1.825 0.737", "H -0.529 2.794 -0.256", "H -0.438 1.605 1.950", "H 1.719 -1.138 -0.960", "H 2.573 1.099 2.198", "H 3.807 2.059 2.131", "H 2.615 1.901 0.387", "H 1.686 -0.628 1.366", "H 1.108 -0.557 2.798", "H 1.861 0.670 -0.565", "H 1.729 2.351 -0.877", "H -3.763 -1.427 -1.057", "H -3.828 -0.315 -0.002"], "intermediate 1": ["Ge -0.088 2.234 1.222", "Ge -0.160 -0.110 0.544", "Ge -0.636 -1.850 2.187", "Ge 0.871 -0.748 -1.579", "O 2.122 -0.256 1.452", "O -2.029 1.754 -2.169", "O -2.097 -0.005 -0.184", "O -2.707 -2.443 -1.040", "O 3.605 1.398 -0.119", "H 0.858 3.010 0.287", "H 0.438 2.335 2.667", "H -1.499 2.846 1.143", "H -2.157 -2.061 2.300", "H -0.070 -1.428 3.555", "H 0.032 -3.166 1.748", "H -0.191 -1.395 -2.489", "H 1.434 0.505 -2.282", "H 2.019 -1.747 -1.341", "H 2.151 0.092 2.358", "H 2.710 0.343 0.923", "H -1.228 1.577 -2.688", "H -1.882 2.636 -1.790", "H -2.384 -0.901 -0.530", "H -2.134 0.640 -0.950", "H -2.630 -3.056 -0.291", "H -1.975 -2.686 -1.631", "H 4.485 1.050 -0.332", "H 3.142 1.432 -0.972"], "saddle 2": ["Ge -1.074 -1.244 1.220", "Ge -0.366 -0.249 -0.895", "Ge 0.977 -1.674 -2.355", "Ge -1.954 1.253 -1.982", "O -2.348 -2.031 -1.781", "O 2.661 0.177 1.303", "O -0.174 2.397 1.929", "O 1.803 1.299 3.423", "O 0.939 1.011 -0.213", "H -1.261 -2.762 1.033", "H -2.412 -0.630 1.677", "H -0.010 -1.001 2.307", "H 0.416 -1.648 -3.791", "H 0.960 -3.128 -1.843", "H 2.435 -1.168 -2.376", "H -2.270 0.755 -3.406", "H -1.346 2.668 -2.067", "H -3.264 1.319 -1.173", "H -2.098 -2.917 -1.473", "H 2.600 -0.793 1.360", "H 2.361 0.560 2.218", "H -2.302 -2.090 -2.748", "H -0.132 3.358 1.817", "H 0.174 2.021 1.088", "H 1.423 0.682 4.067", "H 1.027 1.756 3.000", "H 1.334 1.555 -0.914", "H 1.900 0.526 0.575"], "the products' complex": ["Ge -1.671 1.245 0.528", "Ge -1.210 -0.589 -1.025", "Ge -2.321 -2.694 -0.481", "Ge -1.051 0.063 -3.372", "O 2.184 0.920 -1.121", "O 1.607 0.340 3.101", "O 1.908 2.358 1.197", "O 0.633 -1.071 -0.663", "O 0.922 -1.883 1.738", "H -1.239 0.846 1.951", "H -3.185 1.531 0.513", "H -0.914 2.515 0.097", "H -3.838 -2.518 -0.669", "H -1.807 -3.814 -1.404", "H -2.019 -3.052 0.987", "H -0.006 1.189 -3.501", "H -2.425 0.576 -3.837", "H -0.624 -1.141 -4.231", "H 1.784 1.416 -1.853", "H 2.452 0.243 3.567", "H 1.750 1.072 2.457", "H 1.159 -1.083 2.282", "H 1.090 2.882 1.160", "H 2.610 2.999 1.392", "H 1.281 -0.294 -0.837", "H 2.108 1.508 -0.329", "H 0.047 -2.164 2.050", "H 0.772 -1.400 0.304"]}, "notes_on_the_results": {"doubts": ["For saddle 2: the surface is so flat that the vibrations don't confirm it as a saddle."]}, "run_times": ["search by a learned potential (OrbMol-v2) plus a model of solvation (28 atoms): 613 s on 32 vCPUs (AMD EPYC).", "convergence of saddles, with the descents to their ends, by B3LYP-D4 in C-PCM water, in PySCF, 2 runs (28 atoms): 941 to 2,115 s each on 16 vCPUs (AMD EPYC, Intel Xeon).", "relaxation of the lowest candidates by B3LYP-D4 in C-PCM water, in PySCF, 3 runs (28 atoms): 459 to 939 s each on 16 vCPUs (AMD EPYC).", "vibrations by B3LYP-D4 in C-PCM water, in PySCF, 5 runs (28 atoms): 771 to 914 s each on 32 vCPUs (AMD EPYC, Intel Xeon).", "search by a learned potential (OrbMol-v2) plus a model of solvation, 2 runs (13 to 15 atoms): 31 to 310 s each on 16 vCPUs (AMD EPYC).", "relaxation of the lowest candidates by B3LYP-D4 in C-PCM water, in PySCF (15 atoms): 80 s on 8 vCPUs (AMD EPYC).", "vibrations by B3LYP-D4 in C-PCM water, in PySCF (15 atoms): 257 s on 16 vCPUs (AMD EPYC).", "relaxation of the lowest candidates by B3LYP-D4 in C-PCM water, in PySCF, 2 runs (3 to 13 atoms): 17 to 107 s each on 4 vCPUs (AMD EPYC).", "vibrations by B3LYP-D4 in C-PCM water, in PySCF, 2 runs (3 to 13 atoms): 7 to 149 s each on 4 vCPUs (AMD EPYC, Intel Xeon).", "search by a learned potential (OrbMol-v2) plus a model of solvation (3 atoms): 10 s on 4 vCPUs (AMD EPYC).", "def2-TZVPD single points in PySCF, in four functionals in SMD water, and in ωB97M-V also in C-PCM and a vacuum, 5 runs (28 atoms): 682 to 963 s each on 8 vCPUs (AMD EPYC).", "def2-TZVPD single points in PySCF, in four functionals in SMD water, and in ωB97M-V also in C-PCM and a vacuum, 3 runs (3 to 15 atoms): 18 to 275 s each on 4 vCPUs (AMD EPYC)."]}